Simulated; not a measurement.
{"formula": "Ag8BSe6", "space_group": "Pmn2_1", "property": "orbital make-up of the electronic states", "method": {"name": "r²SCAN, with Löwdin's projections of the states", "program": "our DFT code", "known_error": "In our tests on 61 crystals, our DFT code and VASP agreed within 0.05 eV on a centre and 1 point on a share nine times in ten, but another choice of orbitals often changes a share by 10 to 60% of itself, and typically moves a centre by 0.1 eV, or by 0.3 for an early metal's d and 0.7 for a metal's p."}, "notes": ["Our DFT code projects the states on free atoms' orbitals, made orthogonal by Löwdin's method, and our own script averages over energy, so counts and shares are approximate.", "A shell's centre is the mean energy of the middle 80% of its filled states, over all its element's atoms, and its marks are the means around their 10% and 90% points. Its count includes its share of the bonds, so a formally empty shell has one too.", "Energies are from the Fermi level, and states are counted down to −12 eV, or −17 for B 2p and Se 4p. A shell may have gaps between its marks, so its centre is a mean and needn't be a level. Weight in a distant band can pull a mark far out, and the centre too.", "Densities of states are of both spins, and are converged to about 5%, except beside narrow peaks and in dips. Those at the Fermi level are averaged over about 0.1 eV, so beside a steep edge they take in its tail.", "The rest of the states lies in shells that aren't named, such as most elements' outer s, or in no orbital, as between the atoms. Most metals' empty p shells aren't projected on, so their neighbours' counts and shares take in part of that weight.", "These states are calculated without spin–orbit coupling, which would split Se 4p."], "structure": {"cell": {"a": 7.765, "b": 7.625, "c": 10.59}, "sites": [["Ag", "2a", 0, 0.138, 0], ["Ag", "2a", 0, 0.2236, 0.4513], ["Ag", "4b", 0.1969, 0.5932, 0.8315], ["Ag", "4b", 0.1992, 0.6432, 0.127], ["Ag", "4b", 0.2028, 0.0351, 0.2336], ["B", "2a", 0, 0.7473, 0.4863], ["Se", "2a", 0, 0.3179, 0.2124], ["Se", "2a", 0, 0.5241, 0.6006], ["Se", "2a", 0, 0.797, 0.9665], ["Se", "2a", 0, 0.9624, 0.6044], ["Se", "4b", 0.2207, 0.7496, 0.3762]], "relaxed_in": "r²SCAN", "starting_structure": "a guess, made by putting other elements into another crystal's structure, and relaxing or resizing it with learned potentials"}, "values": {"filled_shells": {"Ag 4d": {"electrons_per_atom": 9.8, "centre_eV": -3.72, "lower_mark_eV": -4.9, "upper_mark_eV": -2.3}, "B 2p": {"electrons_per_atom": 2.3, "centre_eV": null, "lower_mark_eV": null, "upper_mark_eV": -2.1}, "Se 4p": {"electrons_per_atom": 4.7, "centre_eV": -2.97, "lower_mark_eV": -5.6, "upper_mark_eV": -0.4}}, "states_at_the_fermi_level_per_eV_per_atom": 0.55, "mean_states_per_eV_per_atom_in_ranges_from_the_fermi_level": {"−1.5 to 0 eV": 0.65, "−0.3 to 0 eV": 0.67, "0 to 0.3 eV": 0.22, "0 to 1.5 eV": 0.048}, "shares_at_the_fermi_level_percent": {"Se 4p": 69, "Ag 4d": 26, "the rest": 4}, "states_at_the_fermi_level_per_eV_per_atom_of_its_element": {"Ag 4d": 0.27, "B 2p": 0.028, "Se 4p": 0.96}}, "ground_state": {"method": "r²SCAN", "program": "our DFT code", "energy_above_hull_meV_per_atom": 0, "magnetic_order": "none"}, "notes_on_the_results": {"notes": ["Part of B 2p lies far down, among the s bands, which pull its lower mark down to −13.1 eV, and can pull its centre too, which comes out at −6.19 eV, so neither is given as a value.", "Within 1.5 eV of the Fermi level the density of states, per eV and atom and averaged over about 0.1 eV, is highest (0.72) at −0.35 eV. Unaveraged, it is under 0.002, as in a gap or a very light band, from about +0.33 to +0.93 eV.", "The remaining notes are on the crystal's structure and ground state.", "The ground state's Fermi level lies about 0.3 eV below a gap of about 0.4 eV, with 2 holes between them for every 30 atoms."]}, "run_times": {"this_property": ["Our DFT code, r²SCAN single point with density of states (30 atoms, 100 k-points, 567-point k-mesh for the density of states): 4.9 min on 16 vCPUs (AMD EPYC)."]}}